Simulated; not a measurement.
{"material": "Cmcm NiB(010) on C2/m AlNbO₄(001)", "family": "metals on semiconductors and insulators", "design": {"substrate": "AlNbO4", "film": "NiB", "fit": 1}, "method": "One abrupt interface between two stoichiometric slabs in vacuum, at 0 K, with the film strained to the substrate. Indices are on the axes of each space group's standard setting. Each crystal was relaxed beforehand in r²SCAN+rVV10 in VASP. The learned potential PET-MAD ranked its faces and endings, and with D3 chose the arrangement, and but for magnetic metals and some other magnets set the film's thinning and inner displacements and each slab's far face, which DFT holds as they are. r²SCAN+rVV10 in our DFT code (PAW, 480 eV, dipole correction) relaxed up to 6 Å on each side of the interface, and the same atoms of each slab alone, for up to three pairs of endings. The values are those of the pair with the highest work of separation less the cost of its two cuts, which is the potential's less what the bare slabs gain in DFT. Band edges are those of the unstrained bulk crystals in HSE06, plus any spin–orbit shift from r²SCAN in VASP, lined up by the atoms' potentials in each slab's middle, and followed to the interface along any field there.", "check_against_measurements": {"summary": "The barriers were compared with published measurements on 249 pairs, whatever face was measured and with a pair's two barriers related by its measured gap, and were 0.45 eV off for electrons and 0.53 for holes (root mean square), with the largest misses on wide gaps. Their differences between two substrates under one metal beat predicting none, though for electrons only narrowly without the gaps of over 5 eV, but those between two metals on one substrate didn't: they were 0.44 eV off against 0.38, though 70% of those measured at 0.2 eV or more had the right sign. The works were compared with those of 62 pairs, mostly from liquid drops on ceramics or glass and then raised by 28% (the median by which the solid metals' calculated surface energies exceed their liquids' measured surface tensions), and were 0.76 J/m² too high on average, most of all on nitrides, SiC and diamond, and their differences were worse than predicting none (1.04 against 0.54 J/m²). The dipole is unchecked. Where two metals' barriers were calculated to differ by 0.65 eV or more, the measured difference was typically a third of that, so a ranking of metals is the calculation's, and may not hold in real contacts. The 25 electron barriers that were calculated at 0.6 eV or less, with 1.5 eV or more for holes, were 0.5 eV too low on average. About a fifth of the library was added after this comparison: most of its magnets, ordered alloys and semimetals, every crystal of over 24 atoms, and those with Pr, Nd or a noble gas. Eleven electron barriers with those metals, seven of them Cr's, were then 0.77 eV off, or 0.43 without Cr on BN, which was 2.2 eV too low. Three more were stopped unfinished.", "properties": {"electron barrier": {"bar": "missed, with an error in a change of substrate of 0.63 eV, against a bar of 0.40 and 1.31 for predicting no change", "least_change_taken_as_resolved": "0.65 eV"}, "hole barrier": {"bar": "missed, with an error in a change of substrate of 0.80 eV, against a bar of 0.40 and 1.71 for predicting no change", "least_change_taken_as_resolved": "0.8 eV"}}, "failed": {"a barrier's change between two metals on one substrate": "an error of 0.44 eV, against a bar of 0.40 and 0.38 for predicting no change", "work of separation": "an error in a change of 1.04 J/m², against a bar of 0.45 and 0.54 for predicting no change"}}, "known_limit": "Against measurements of liquid metals on crystals with a gap, this method's works of separation did worse than predicting no change. They are those of ideal, clean faces, and can be many times the measured ones, above all on diamond, SiC and nitrides. Our DFT code often warns that a k-mesh, which is shifted off Γ, lacks the crystal's symmetry. For 107 bulk crystals with that warning, the HSE06 gaps were within 0.1 eV of VASP's. Its effect on the slabs is untested.", "warnings": ["Nothing tests how far the two crystals would react in time, or whether this interface could be grown. Other faces, endings or oxygen contents can give very different values."], "substrate": {"formula": "AlNbO4", "space_group": "C2/m", "lattice_lengths_A": [12.107, 3.755, 6.469], "face": "(001)", "cells_in_the_ending": 1, "outer_planes_before_relaxing": "AlO₂, NbO at 0.5 Å, O at 2.1 Å, O at 2.4 Å", "on_the_relaxed_bare_face": "each element's outermost atom lies at a depth of 0.0 Å for O, 0.4 Å for Al and 0.6 Å for Nb", "hse06_gap_eV": 5.12, "r2scan_rvv10_gap_without_spin_orbit_coupling_eV": 4.04, "spin_orbit_coupling_included": true, "bare_ionisation_energy_eV": 8.36, "bare_electron_affinity_eV": 3.25}, "film": {"formula": "NiB", "space_group": "Cmcm", "lattice_lengths_A": [2.908, 7.304, 2.959], "face": "(010)", "cells_in_the_ending": 1, "outer_planes_before_relaxing": "Ni, B at 0.6 Å, B at 1.6 Å, Ni at 2.1 Å", "on_the_relaxed_bare_face": "each element's outermost atom lies at a depth of 0.0 Å for Ni and 0.4 Å for B", "note": "The lattice lengths are the unstrained crystal's, and the bare levels the strained film's.", "bare_work_function_eV": 5.23}, "fit": "8 cells of NiB(010) on 3 of AlNbO₄(001), with [101] along [1-30], in 68.2 Å² and 204 atoms; the film is strained by +2.3% and −3.2% in the plane and +0.9% along its normal", "values": {"electron_barrier_eV": 1.04, "hole_barrier_eV": 4.07, "work_of_separation_J_per_m2": 0.62, "shortest_distance_across_A": 2.15, "interface_dipole_eV": 0.93}, "standard_errors": {}, "definitions": {"electron_barrier_eV": "The substrate's conduction edge less the Fermi level.", "hole_barrier_eV": "The Fermi level less the substrate's valence edge.", "work_of_separation_J_per_m2": "The energy to part the interface into two relaxed slabs, with the film still strained.", "shortest_distance_across_A": "The shortest distance between an atom of the substrate and one of the film.", "interface_dipole_eV": "How far joining raises the film's levels against the substrate's, from where a common vacuum level puts them."}, "search": ["the learned potential PET-MAD, with D3's dispersion, relaxed 32 placings, and has a work of separation of 0.71 J/m² for this one", "AlNbO₄ ends, before relaxing and in one cell of its face, in AlO₂, NbO at 0.5 Å, O at 2.1 Å, O at 2.4 Å", "NiB ends, before relaxing and in one cell of its face, in Ni, B at 0.6 Å, B at 1.6 Å, Ni at 2.1 Å"], "other_endings": [], "bonding": "shortest distance across 2.15 Å (Ni–O, the film's atom first); contacts within 1.17 times their covalent radii and 0.7 Å of both atoms' shortest: Ni–O 2.9 per nm² at 2.15–2.19 Å", "structure": {"cell_A": [[-5.632, -6.054, 0.0], [5.632, -6.054, 0.0], [0.0, 0.0, 43.2]], "symbols": "O O Al O Nb O O Nb O Al O O O O Al O Nb O O Nb O Al O O O O Al O Nb O O Nb O Al O O O O Al O Nb O O Nb O Al O O O O Al O Nb O O Nb O Al O O O O Al O Nb O O Nb O Al O O O O Al O Nb O O Nb O Al O O O O Al O Nb O O Nb O Al O O O O Al O Nb O O Nb O Al O O Ni B B Ni Ni B B Ni Ni B B Ni Ni B B Ni Ni B B Ni Ni B B Ni Ni B B Ni Ni B B Ni Ni B B Ni Ni B B Ni Ni B B Ni Ni B B Ni Ni B B Ni Ni B B Ni Ni B B Ni Ni B B Ni Ni B B Ni Ni B B Ni Ni B B Ni Ni B B Ni Ni B B Ni Ni B B Ni Ni B B Ni Ni B B Ni", "substrate_atoms": 108, "positions_from_the_learned_potential_A": [[-0.0, -4.01, 7.4], [3.76, -7.83, 7.53], [0.0, -2.21, 7.78], [0.0, -0.22, 7.65], [-0.0, -5.75, 8.04], [-0.0, -2.32, 9.57], [-0.0, -5.62, 9.83], [-0.0, -2.17, 11.35], [3.75, -7.7, 11.55], [-0.0, -5.76, 11.68], [0.0, -0.05, 11.9], [-0.0, -3.94, 11.94], [-0.0, -2.0, 13.63], [-0.0, -5.88, 13.66], [0.0, -0.18, 13.87], [-1.88, -4.3, 14.04], [-0.0, -3.77, 14.25], [0.0, -0.33, 15.7], [-0.0, -3.63, 16.04], [0.0, -0.19, 17.49], [-0.0, -5.72, 17.69], [-0.0, -3.78, 17.86], [-1.88, -4.13, 18.07], [-0.0, -1.96, 18.1], [-0.0, -0.02, 19.81], [-0.0, -3.9, 19.83], [-1.88, -4.24, 20.02], [-1.88, -2.3, 20.24], [0.01, -1.79, 20.39], [-1.87, -4.41, 21.89], [0.09, -1.63, 22.19], [-1.88, -4.25, 23.65], [0.0, -3.74, 23.99], [-0.02, -1.77, 23.97], [-1.88, -2.18, 24.07], [-1.93, -6.01, 24.33], [-1.88, -10.06, 7.4], [-3.75, -7.83, 7.53], [-1.88, -8.27, 7.78], [-1.88, -6.28, 7.65], [3.75, -5.75, 8.04], [-1.88, -8.37, 9.57], [3.75, -5.62, 9.83], [-1.88, -8.22, 11.35], [-3.76, -7.7, 11.55], [3.75, -5.76, 11.68], [-1.88, -6.11, 11.9], [-1.88, -9.99, 11.94], [-1.88, -8.06, 13.63], [3.75, -5.88, 13.66], [-1.88, -6.23, 13.87], [1.88, -4.3, 14.04], [-1.88, -9.82, 14.25], [-1.88, -6.39, 15.7], [-1.88, -9.68, 16.04], [-1.88, -6.24, 17.49], [3.75, -5.72, 17.69], [-1.88, -9.84, 17.86], [1.88, -4.13, 18.07], [-1.88, -8.01, 18.1], [-1.88, -6.07, 19.81], [-1.88, -9.96, 19.85], [1.88, -4.25, 20.02], [1.89, -2.32, 20.19], [-1.88, -7.84, 20.38], [1.82, -4.42, 21.89], [-1.87, -7.66, 22.17], [1.88, -4.28, 23.66], [-1.87, -9.8, 23.8], [-1.88, -7.82, 23.95], [1.92, -2.22, 24.27], [1.96, -6.02, 24.36], [1.88, -10.06, 7.4], [0.0, -7.83, 7.53], [1.88, -8.27, 7.78], [1.88, -6.28, 7.65], [-3.76, -5.75, 8.04], [1.88, -8.37, 9.57], [-3.76, -5.62, 9.83], [1.87, -8.22, 11.35], [-0.0, -7.7, 11.55], [-3.75, -5.76, 11.68], [1.88, -6.11, 11.9], [1.88, -9.99, 11.94], [1.88, -8.06, 13.63], [-3.75, -5.88, 13.66], [1.88, -6.23, 13.87], [0.0, -10.35, 14.04], [1.88, -9.82, 14.25], [1.88, -6.39, 15.7], [1.88, -9.68, 16.04], [1.88, -6.24, 17.49], [-3.75, -5.72, 17.69], [1.88, -9.84, 17.86], [-0.0, -10.19, 18.07], [1.88, -8.01, 18.1], [1.88, -6.07, 19.81], [1.88, -9.95, 19.83], [0.0, -10.3, 20.02], [-0.0, -8.37, 20.19], [1.87, -7.84, 20.39], [0.05, -10.47, 21.89], [1.78, -7.66, 22.18], [-0.0, -10.33, 23.66], [1.87, -9.77, 23.96], [1.9, -7.82, 23.96], [-0.04, -8.26, 24.28], [5.59, -6.03, 24.35], [2.45, -4.27, 35.8], [1.04, -5.78, 35.38], [1.04, -4.27, 34.35], [-0.37, -5.79, 33.73], [1.04, -4.27, 32.24], [-0.37, -5.79, 31.67], [-0.37, -4.27, 30.68], [1.04, -5.78, 30.1], [2.46, -4.27, 28.57], [1.06, -5.78, 27.98], [1.06, -4.26, 27.01], [-0.37, -5.77, 26.56], [2.45, -7.3, 35.8], [1.04, -8.81, 35.38], [1.04, -7.3, 34.35], [-0.37, -8.81, 33.73], [1.04, -7.3, 32.24], [-0.37, -8.81, 31.67], [-0.37, -7.3, 30.67], [1.03, -8.82, 30.1], [2.45, -7.29, 28.61], [1.01, -8.82, 27.98], [1.06, -7.3, 27.03], [-0.37, -8.71, 26.41], [-0.37, -7.3, 35.8], [-1.78, -8.81, 35.38], [-1.78, -7.3, 34.35], [2.45, -2.76, 33.73], [-1.78, -7.3, 32.24], [2.45, -2.76, 31.67], [-3.19, -7.3, 30.67], [-1.78, -8.82, 30.1], [-0.37, -7.32, 28.6], [-1.78, -8.83, 27.94], [-1.78, -7.29, 27.03], [2.44, -2.68, 26.43], [-0.37, -10.32, 35.8], [3.86, -5.78, 35.38], [3.86, -4.27, 34.35], [2.45, -5.79, 33.73], [3.85, -4.27, 32.24], [2.45, -5.79, 31.67], [2.45, -4.27, 30.67], [3.85, -5.77, 30.1], [-0.38, -10.33, 28.57], [3.85, -5.77, 27.93], [3.86, -4.26, 26.95], [2.43, -5.81, 26.44], [-0.37, -1.24, 35.8], [-1.78, -2.76, 35.38], [3.86, -7.3, 34.35], [2.45, -8.81, 33.73], [3.85, -7.3, 32.24], [2.45, -8.81, 31.67], [2.44, -7.3, 30.68], [-1.78, -2.75, 30.12], [-0.37, -1.22, 28.61], [-1.78, -2.76, 28.03], [3.86, -7.3, 27.03], [2.46, -8.83, 26.57], [-0.37, -4.27, 35.8], [-1.78, -5.78, 35.38], [-1.78, -4.27, 34.35], [-3.19, -5.79, 33.73], [-1.78, -4.27, 32.24], [-3.18, -5.79, 31.67], [-3.19, -4.27, 30.68], [-1.78, -5.79, 30.11], [-0.36, -4.27, 28.63], [-1.78, -5.78, 28.01], [-1.78, -4.26, 27.04], [-3.18, -5.77, 26.53], [-3.18, -4.27, 35.8], [-4.59, -5.78, 35.38], [1.04, -10.32, 34.35], [5.26, -5.79, 33.73], [1.04, -10.33, 32.24], [5.26, -5.79, 31.67], [-0.37, -10.32, 30.67], [-4.6, -5.78, 30.1], [-3.19, -4.28, 28.62], [-4.61, -5.77, 27.97], [1.01, -10.32, 26.99], [5.27, -5.82, 26.43], [-3.18, -7.3, 35.8], [1.04, -2.76, 35.38], [1.04, -1.24, 34.35], [-0.37, -2.76, 33.73], [1.04, -1.25, 32.24], [-0.37, -2.76, 31.67], [-0.37, -1.24, 30.68], [1.05, -2.76, 30.11], [-3.19, -7.31, 28.6], [1.06, -2.76, 27.99], [1.02, -1.25, 27.04], [-0.38, -2.76, 26.58]], "relaxed_positions_A": [[-0.0, -4.01, 7.4], [3.76, -7.83, 7.53], [0.0, -2.21, 7.78], [0.0, -0.22, 7.65], [-0.0, -5.75, 8.04], [-0.0, -2.32, 9.57], [-0.0, -5.62, 9.83], [-0.0, -2.17, 11.35], [3.75, -7.7, 11.55], [0.0, -5.76, 11.68], [0.0, -0.05, 11.9], [-0.0, -3.94, 11.94], [0.0, -2.0, 13.63], [0.0, -5.88, 13.66], [0.0, -0.18, 13.87], [-1.88, -4.3, 14.04], [0.0, -3.77, 14.25], [0.0, -0.33, 15.7], [0.0, -3.63, 16.04], [0.0, -0.19, 17.49], [0.0, -5.72, 17.69], [0.0, -3.78, 17.86], [-1.88, -4.13, 18.07], [0.0, -1.96, 18.1], [0.0, -0.02, 19.78], [-0.0, -3.9, 19.83], [-1.88, -4.25, 20.04], [-1.88, -2.31, 20.22], [0.0, -1.78, 20.39], [-1.87, -4.41, 21.88], [0.04, -1.58, 22.17], [-1.88, -4.25, 23.66], [0.0, -3.73, 23.97], [-0.01, -1.76, 23.97], [-1.88, -2.17, 24.06], [-1.9, -6.01, 24.28], [-1.88, -10.06, 7.4], [-3.75, -7.83, 7.53], [-1.88, -8.27, 7.78], [-1.88, -6.28, 7.65], [3.75, -5.75, 8.04], [-1.88, -8.37, 9.57], [3.75, -5.62, 9.83], [-1.88, -8.22, 11.35], [-3.76, -7.7, 11.55], [3.75, -5.76, 11.68], [-1.88, -6.11, 11.9], [-1.88, -9.99, 11.94], [-1.88, -8.06, 13.63], [3.75, -5.88, 13.66], [-1.88, -6.23, 13.87], [1.88, -4.3, 14.04], [-1.88, -9.82, 14.25], [-1.88, -6.39, 15.7], [-1.88, -9.68, 16.04], [-1.88, -6.24, 17.49], [3.75, -5.72, 17.69], [-1.88, -9.84, 17.86], [1.88, -4.13, 18.07], [-1.88, -8.01, 18.1], [-1.88, -6.07, 19.78], [-1.88, -9.96, 19.84], [1.88, -4.25, 20.05], [1.88, -2.33, 20.2], [-1.88, -7.84, 20.38], [1.85, -4.43, 21.9], [-1.86, -7.68, 22.16], [1.88, -4.25, 23.67], [-1.87, -9.78, 23.89], [-1.88, -7.81, 23.96], [1.89, -2.19, 24.16], [1.97, -6.0, 24.4], [1.88, -10.06, 7.4], [0.0, -7.83, 7.53], [1.88, -8.27, 7.78], [1.88, -6.28, 7.65], [-3.76, -5.75, 8.04], [1.88, -8.37, 9.57], [-3.76, -5.62, 9.83], [1.87, -8.22, 11.35], [-0.0, -7.7, 11.55], [-3.75, -5.76, 11.68], [1.88, -6.11, 11.9], [1.88, -9.99, 11.94], [1.88, -8.06, 13.63], [-3.75, -5.88, 13.66], [1.88, -6.23, 13.87], [0.0, -10.35, 14.04], [1.88, -9.82, 14.25], [1.88, -6.39, 15.7], [1.88, -9.68, 16.04], [1.88, -6.24, 17.49], [-3.75, -5.72, 17.69], [1.88, -9.84, 17.86], [0.0, -10.19, 18.07], [1.88, -8.01, 18.1], [1.87, -6.07, 19.78], [1.88, -9.95, 19.83], [0.0, -10.31, 20.05], [-0.0, -8.38, 20.19], [1.87, -7.84, 20.39], [0.02, -10.49, 21.9], [1.83, -7.64, 22.17], [0.0, -10.31, 23.67], [1.87, -9.77, 23.95], [1.9, -7.81, 23.97], [-0.01, -8.24, 24.19], [5.57, -6.01, 24.41], [2.44, -4.3, 35.94], [1.03, -5.81, 35.52], [1.03, -4.3, 34.49], [-0.38, -5.81, 33.87], [1.03, -4.3, 32.38], [-0.38, -5.81, 31.81], [-0.38, -4.3, 30.81], [1.04, -5.81, 30.22], [2.45, -4.31, 28.72], [1.06, -5.81, 28.1], [1.05, -4.29, 27.1], [-0.38, -5.81, 26.7], [2.44, -7.32, 35.94], [1.03, -8.84, 35.52], [1.03, -7.32, 34.49], [-0.38, -8.84, 33.87], [1.03, -7.32, 32.38], [-0.38, -8.84, 31.81], [-0.38, -7.32, 30.81], [1.03, -8.84, 30.23], [2.44, -7.31, 28.74], [1.01, -8.85, 28.14], [1.05, -7.33, 27.11], [-0.37, -8.81, 26.64], [-0.37, -7.32, 35.94], [-1.78, -8.84, 35.52], [-1.78, -7.32, 34.49], [2.44, -2.78, 33.87], [-1.78, -7.32, 32.38], [2.44, -2.78, 31.81], [-3.19, -7.32, 30.81], [-1.78, -8.84, 30.23], [-0.38, -7.34, 28.74], [-1.78, -8.85, 28.12], [-1.79, -7.33, 27.11], [2.44, -2.76, 26.66], [-0.37, -10.35, 35.94], [3.85, -5.81, 35.52], [3.85, -4.3, 34.49], [2.44, -5.81, 33.87], [3.85, -4.3, 32.38], [2.44, -5.81, 31.81], [2.44, -4.3, 30.81], [3.85, -5.81, 30.22], [-0.39, -10.36, 28.72], [3.85, -5.8, 28.05], [3.85, -4.3, 27.06], [2.42, -5.83, 26.53], [-0.37, -1.27, 35.94], [-1.78, -2.78, 35.52], [3.85, -7.32, 34.49], [2.44, -8.84, 33.87], [3.85, -7.32, 32.38], [2.44, -8.84, 31.81], [2.44, -7.32, 30.81], [-1.78, -2.78, 30.24], [-0.38, -1.25, 28.74], [-1.78, -2.79, 28.16], [3.85, -7.33, 27.11], [2.44, -8.84, 26.72], [-0.37, -4.3, 35.94], [-1.78, -5.81, 35.52], [-1.78, -4.3, 34.49], [-3.19, -5.81, 33.87], [-1.78, -4.3, 32.38], [-3.19, -5.81, 31.81], [-3.19, -4.3, 30.81], [-1.78, -5.81, 30.22], [-0.37, -4.29, 28.75], [-1.79, -5.81, 28.13], [-1.79, -4.29, 27.11], [-3.18, -5.81, 26.67], [-3.19, -4.3, 35.94], [-4.6, -5.81, 35.52], [1.03, -10.35, 34.49], [5.26, -5.81, 33.87], [1.03, -10.35, 32.38], [5.26, -5.81, 31.81], [-0.38, -10.35, 30.81], [-4.6, -5.81, 30.22], [-3.2, -4.29, 28.75], [-4.62, -5.81, 28.09], [1.02, -10.35, 27.09], [5.27, -5.83, 26.52], [-3.19, -7.32, 35.94], [1.03, -2.78, 35.52], [1.03, -1.27, 34.49], [-0.38, -2.78, 33.87], [1.03, -1.27, 32.38], [-0.38, -2.78, 31.81], [-0.38, -1.27, 30.81], [1.04, -2.78, 30.23], [-3.19, -7.33, 28.74], [1.05, -2.79, 28.15], [1.02, -1.28, 27.11], [-0.38, -2.79, 26.73]], "largest_force_eV_per_A": 0.067}, "run_times": ["structure search with the learned potential PET-MAD and D3 (204 atoms): 534 s on 16 vCPUs (AMD EPYC).", "r²SCAN+rVV10 potentials and edges of a bulk crystal in our DFT code (12 atoms): 6 s on 16 vCPUs (AMD EPYC).", "HSE06 band edges of a bulk crystal in our DFT code (12 atoms): 10 s on 16 vCPUs (AMD EPYC).", "r²SCAN+rVV10 relaxation of a slab in our DFT code, 3 runs (96 to 204 atoms): 54 to 710 s each on 16 vCPUs (AMD EPYC).", "r²SCAN+rVV10 single point of a slab in our DFT code, 3 runs (96 to 204 atoms): 34 to 283 s each on 16 vCPUs (AMD EPYC)."]}